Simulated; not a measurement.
{"property": "ideal shear strength", "host": "GaN", "host_structure": "zinc-blende", "load": "shear on (1 1 1) along [1 -1 0]", "series": ["Ideal strengths of zinc-blende GaN", "The ideal strength of zinc-blende crystals in shear on (1 1 1) along [1 -1 0]"], "definition": "The crystal's (1 1 1) planes, whose normal is z, are sheared evenly towards [1 -1 0], which is x, with its atoms and the other five stresses relaxed. The ideal strength is the first peak of the true stress against the engineering strain, along a path that keeps the cell's periodicity and the symmetry that the load leaves. It is an upper bound for a crystal with no defects, and real ones usually fail far below it.", "method": "r²SCAN, PBEsol and RPBE each relaxed the crystal and followed its own path, in VASP 6.6.1 (a patched build), in a cell of 2 atoms with 10,648 k-points and Gaussian smearing of 0.1 eV. All values are from plane waves to 600 eV and the PAW datasets Ga_h and N_GW_new. Stresses were corrected for the basis's Pulay stress. An optimiser of ours relaxed whatever the load's symmetry leaves free, until what was left should change the stress by about 1% or 0.02 GPa, though a point, even the peak, can be some 6% high where the crystal is about to give way. The highest point was then nudged, within that symmetry, and relaxed again more tightly. A fall of under 2% or 0.03 GPa isn't counted as a peak. The peak is the highest calculated point, so its strain can be off by half a step, and its stress can be about 2% low. HSE06 is a single point at r²SCAN's peak, on 216 k-points. Its stress is the slope of its energy along that path, with r²SCAN's change to the finer mesh added, so it only estimates its own peak. The runs had no spin. r²SCAN's path was tested near its highest stress, and further back if it was unstable there. The test took the phonons by finite displacements (Phonopy), at the 8 wavevectors of a supercell of 16 atoms with 192 k-points, and long waves in every direction from the elastic constants under that stress. It misses instabilities at other wavevectors, and any that has healed by that strain. Wavevectors are in the conventional cell's reciprocal vectors. Gaps are those on the k-mesh. There is no spin–orbit coupling, zero-point motion or temperature.", "known_errors": "On the cases calculated so far, the main method missed its check against published measurements, most of them taken from abstracts or at second hand: a crystal's lowest limit in shear differed from the stress at an indenter's first pop-in by 38% (1.9 GPa) at the median of 22 crystals, and was the higher in 12, and the order was right in 83% of the pairs whose measurements differ by over 30%. In a sample of cases, a finer k-mesh with less smearing moved most peaks by under 1%, but several metals' by up to 7%. Where a curve pauses, the mesh can also decide whether that pause counts as the first peak, and so change the value severalfold. Single points in a second code, our DFT code, on the same structures gave most peak stresses within 2%, and all over 1 GPa within 6%. Where PBEsol's peak was estimated in the same way as HSE06's, as a test, it missed that functional's own by 1% at the median, but by over 10% in a few cases.", "peak_stress_GPa": {"r2SCAN": 18.2, "PBEsol": 16.6, "RPBE": 16.4, "HSE06": 18.3}, "agreement": "The methods span 1.9 GPa, or 11% of their mean size.", "strain_at_the_peak_percent": {"r2SCAN": 36.5, "PBEsol": 35.0, "RPBE": 37.0}, "how_the_path_ends": {"r2SCAN, PBEsol and RPBE": "The stress passes through a smooth peak."}, "earlier_instability": "In r²SCAN no tested phonon or long wave is clearly unstable at a strain of 35.0%, where the stress is 100% of its highest.", "peak_stress_over_modulus_under_this_load_r2SCAN": 0.222, "unstrained_crystal": {"space_group": "F-43m (216)", "conventional_cell_to_which_the_indices_refer": {"r2SCAN": {"a_ang": 4.504}, "PBEsol": {"a_ang": 4.502}, "RPBE": {"a_ang": 4.586}}, "modulus_under_this_load_from_the_elastic_constants_r2SCAN_GPa": 82, "the_same_from_a_parabola_through_the_path's_first_three_points_r2SCAN_GPa": 83, "structure_r2SCAN": {"cell_ang": [[-1.593, -0.919, 2.601], [1.593, -0.919, 2.601], [0.0, 1.839, 2.601]], "atoms_ang": ["Ga 0.000 0.000 0.000", "N 0.000 0.000 1.950"]}}, "path_r2SCAN": {"columns": ["strain_percent", "stress_GPa", "energy_meV_per_atom", "volume_change_percent", "strain_along_z_percent", "the_Ga–N_bond_that_stretches_most_ang", "gap_eV"], "rows": ["0.0 | 0.0 | 0.0 | 0.0 | 0.0 | 1.95 | 2.13", "1.4 | 1.15 | 0.6 | 0.0 | 0.0 | 1.951 | 2.09", "3.5 | 2.83 | 3.6 | 0.0 | 0.0 | 1.951 | 2.04", "7.0 | 5.52 | 14.1 | -0.1 | 0.0 | 1.954 | 1.94", "10.5 | 7.96 | 31.2 | -0.4 | 0.0 | 1.957 | 1.85", "14.0 | 10.1 | 54.4 | -0.7 | -0.1 | 1.962 | 1.77", "17.5 | 12.0 | 83.1 | -1.1 | -0.3 | 1.969 | 1.7", "21.0 | 13.6 | 116.6 | -1.6 | -0.5 | 1.976 | 1.64", "24.5 | 15.0 | 154.5 | -2.2 | -0.7 | 1.984 | 1.58", "28.0 | 16.3 | 196.1 | -3.0 | -1.1 | 1.994 | 1.53", "31.5 | 17.3 | 240.7 | -3.8 | -1.3 | 2.005 | 1.48", "35.0 | 18.1 | 287.5 | -4.6 | -1.6 | 2.018 | 1.44", "36.5 | 18.2 | 308.0 | -5.0 | -1.7 | 2.024 | 1.42", "38.5 | 18.1 | 334.2 | -5.4 | -1.8 | 2.032 | 1.41", "42.0 | 16.6 | 378.3 | -6.6 | -2.1 | 2.044 | 1.28"]}, "tests_of_stability_r2SCAN": {"columns": ["strain_percent", "lowest_phonon", "stiffness_of_the_softest_long_wave_GPa"], "rows": ["35.0 | 2.31 THz at q = (0.5, -0.5, 0.5) | 7.8"]}, "path_PBEsol_strain_percent_and_stress_GPa": "0.0 0.0; 1.4 1.07; 3.5 2.66; 7.0 5.2; 10.5 7.5; 14.0 9.5; 17.5 11.2; 21.0 12.7; 24.5 14.0; 28.0 15.1; 31.5 16.0; 35.0 16.6; 38.5 16.4; 42.0 14.8", "path_RPBE_strain_percent_and_stress_GPa": "0.0 0.0; 1.4 1.04; 3.5 2.57; 7.0 5.03; 10.5 7.28; 14.0 9.27; 17.5 11.0; 21.0 12.4; 24.5 13.7; 28.0 14.8; 31.5 15.7; 35.0 16.3; 37.0 16.4; 38.5 16.4; 40.2 16.1; 42.0 15.4", "at_the_highest_stress_r2SCAN": {"space_group": "P1 (1)", "stresses_xx_yy_zz_yz_xz_xy_GPa_tension_positive": [0.0, 0.01, 0.03, 0.0, 18.2, 0.0], "bonds_in_the_cell_with_their_lengths_unstrained_and_here_ang": ["1 Ga–N: 1.95 to 2.02", "1 Ga–N: 1.95 to 2.01", "1 Ga–N: 1.95 to 1.95", "1 Ga–N: 1.95 to 1.93"], "structure": {"cell_ang": [[-0.647, -1.335, 2.557], [2.354, -1.335, 2.557], [1.144, 1.495, 2.557]], "atoms_ang": ["Ga -0.045 -0.007 0.040", "N 0.757 -0.287 1.877"]}}, "gaps_there_on_HSE06's_mesh_eV": {"HSE06": 2.21, "r2SCAN": 1.42}, "run_times": ["r²SCAN relaxation of the crystal, in VASP (2 atoms): 125 s on 16 vCPUs (AMD EPYC).", "r²SCAN relaxations along the path, in VASP, 6 runs (2 atoms): 1,346 to 2,157 s each on 16 vCPUs (AMD EPYC).", "HSE06 single point at the peak, in VASP (2 atoms): 560 s on 32 vCPUs (AMD EPYC).", "r²SCAN single point at the peak, in VASP (2 atoms): 18 s on 16 vCPUs (AMD EPYC).", "r²SCAN phonons and stiffness of the unstrained crystal, in VASP (32 atoms): 3,163 s on 32 vCPUs (AMD EPYC).", "r²SCAN phonons and stiffness of the strained crystal, in VASP (16 atoms): 9,304 s on 32 vCPUs (AMD EPYC).", "PBEsol relaxation of the crystal, in VASP (2 atoms): 15 s on 16 vCPUs (AMD EPYC).", "PBEsol relaxations along the path, in VASP, 3 runs (2 atoms): 436 to 1,457 s each on 16 vCPUs (AMD EPYC, Intel Xeon).", "RPBE relaxation of the crystal, in VASP (2 atoms): 27 s on 16 vCPUs (Intel Xeon).", "RPBE relaxations along the path, in VASP, 4 runs (2 atoms): 1,249 to 1,503 s each on 16 vCPUs (AMD EPYC, Intel Xeon)."]}